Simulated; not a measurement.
{"property": "ideal tensile strength", "host": "Si3N4", "host_structure": "α-Si3N4-type", "load": "tension along [1 0 -1 0]", "series": ["Ideal strengths of α-Si3N4-type Si3N4", "The ideal strength of α-Si3N4-type crystals in tension along [1 0 -1 0]"], "definition": "The crystal is stretched along [1 0 -1 0], which is z, with its atoms and the other five stresses relaxed. The x axis is along [1 -2 1 0]. The ideal strength is the first peak of the true stress against the engineering strain, along a path that keeps the cell's periodicity and the symmetry that the load leaves. It is an upper bound for a crystal with no defects, and real ones usually fail far below it.", "method": "r²SCAN, PBEsol and RPBE each relaxed the crystal and followed its own path, in VASP 6.6.1 (a patched build), in a cell of 28 atoms with 96 k-points and Gaussian smearing of 0.07 eV. All values are from plane waves to 600 eV and the PAW datasets Si and N_GW_new. Stresses were corrected for the basis's Pulay stress. An optimiser of ours relaxed whatever the load's symmetry leaves free, until what was left should change the stress by about 1% or 0.02 GPa, though a point, even the peak, can be some 6% high where the crystal is about to give way. The highest point was then nudged, within that symmetry, and relaxed again more tightly. A fall of under 2% or 0.03 GPa isn't counted as a peak. The peak is the highest calculated point, so its strain can be off by half a step, and its stress can be about 2% low. HSE06 is a single point at r²SCAN's peak, on 12 k-points. Its stress is the slope of its energy along that path, with r²SCAN's change to the finer mesh added, so it only estimates its own peak. The runs had no spin. r²SCAN's path was tested near its highest stress, and further back if it was unstable there. The test took the phonons by finite displacements (Phonopy), at Γ alone, and long waves in every direction from the elastic constants under that stress. It misses instabilities at other wavevectors, and any that has healed by that strain. Wavevectors are in the conventional cell's reciprocal vectors. Gaps are those on the k-mesh. There is no spin–orbit coupling, zero-point motion or temperature.", "known_errors": "On the cases calculated so far, the main method missed its check against published measurements, most of them taken from abstracts or at second hand: the limit in tension should be at least the strength of the best whiskers, nanowires and sheets, and was 2.4 times that at the median of 31 axes. But it was over 10% below in 5, mostly fcc metals along [1 1 0], whose measurements are themselves doubtful. Over all, the order was right in 84% of the pairs whose measurements differ by over 30%. In a sample of cases, a finer k-mesh with less smearing moved most peaks by under 1%, but several metals' by up to 7%. Where a curve pauses, the mesh can also decide whether that pause counts as the first peak, and so change the value severalfold. Single points in a second code, our DFT code, on the same structures gave most peak stresses within 2%, and all over 1 GPa within 6%. Where PBEsol's peak was estimated in the same way as HSE06's, as a test, it missed that functional's own by 1% at the median, but by over 10% in a few cases.", "peak_stress_GPa": {"r2SCAN": 55.0, "PBEsol": 52.6, "RPBE": 47.2, "HSE06": 56.5}, "agreement": "The methods span 9.3 GPa, or 18% of their mean size.", "strain_at_the_peak_percent": {"r2SCAN": 17.5, "PBEsol": 18.3, "RPBE": 16.9}, "how_the_path_ends": {"r2SCAN, PBEsol and RPBE": "The stress passes through a smooth peak."}, "earlier_instability": "In r²SCAN no tested phonon or long wave is clearly unstable at a strain of 17.5%, where the stress is 100% of its highest.", "peak_stress_over_modulus_under_this_load_r2SCAN": 0.149, "unstrained_crystal": {"space_group": "P31c (159)", "conventional_cell_to_which_the_indices_refer": {"r2SCAN": {"a_ang": 7.75, "c_ang": 5.617, "gamma": 120.0}, "PBEsol": {"a_ang": 7.775, "c_ang": 5.636, "gamma": 120.0}, "RPBE": {"a_ang": 7.845, "c_ang": 5.686, "gamma": 120.0}}, "modulus_under_this_load_from_the_elastic_constants_r2SCAN_GPa": 369, "the_same_from_a_parabola_through_the_path's_first_three_points_r2SCAN_GPa": 366, "structure_r2SCAN": {"cell_ang": [[3.875, 0.0, 6.711], [-7.75, 0.0, 0.0], [0.0, -5.617, 0.0]], "atoms_ang": ["Si -3.654 -3.695 0.550", "Si -2.525 -3.695 3.272", "Si -5.446 -3.695 2.889", "Si 1.350 -0.886 3.439", "Si -1.571 -0.886 3.822", "Si 0.221 -0.886 6.161", "Si -0.313 -2.528 1.701", "Si 2.559 -2.528 5.589", "Si -2.245 -2.528 6.132", "Si -1.316 -5.336 1.122", "Si -6.120 -5.336 0.579", "Si -4.188 -5.336 5.011", "N -2.187 -2.418 4.398", "N 1.159 -2.418 2.619", "N 1.027 -2.418 6.406", "N -2.716 -5.227 4.093", "N -2.847 -5.227 0.305", "N -6.061 -5.227 2.313", "N -1.246 -3.912 2.113", "N -5.082 -3.912 4.576", "N -5.297 -3.912 0.023", "N -1.207 -1.103 2.136", "N -1.422 -1.103 6.689", "N 2.629 -1.103 4.598", "N -3.875 -3.383 2.237", "N 0.000 -0.574 4.474", "N 0.000 -2.532 0.000", "N 0.000 -5.340 0.000"]}}, "path_r2SCAN": {"columns": ["strain_percent", "stress_GPa", "energy_meV_per_atom", "volume_change_percent", "strain_along_x_percent", "strain_along_y_percent", "the_Si–N_bond_that_stretches_most_ang", "gap_eV"], "rows": ["0.0 | -0.01 | 0.0 | 0.0 | 0.0 | 0.0 | 1.729 | 5.34", "1.0 | 3.68 | 1.2 | 0.5 | -0.3 | -0.2 | 1.738 | 5.23", "2.5 | 9.33 | 7.5 | 1.3 | -0.7 | -0.5 | 1.751 | 5.06", "5.0 | 18.7 | 29.8 | 2.7 | -1.3 | -0.9 | 1.776 | 4.73", "7.5 | 27.9 | 66.7 | 4.2 | -1.8 | -1.3 | 1.806 | 4.3", "10.0 | 36.6 | 117.4 | 5.7 | -2.3 | -1.6 | 1.843 | 3.76", "12.5 | 44.5 | 180.7 | 7.3 | -2.7 | -1.9 | 1.891 | 3.17", "15.0 | 51.2 | 254.9 | 9.0 | -3.1 | -2.2 | 1.952 | 2.56", "17.5 | 55.0 | 336.9 | 10.9 | -3.3 | -2.5 | 2.073 | 1.92", "18.8 | 54.4 | 379.2 | 11.9 | -3.2 | -2.7 | 2.193 | 1.58"]}, "tests_of_stability_r2SCAN": {"columns": ["strain_percent", "lowest_phonon", "stiffness_of_the_softest_long_wave_GPa"], "rows": ["17.5 | 5.55 THz at Γ | 51.9"]}, "path_PBEsol_strain_percent_and_stress_GPa": "0.0 0.0; 1.0 3.35; 2.5 8.45; 5.0 17.0; 7.5 25.5; 10.0 33.7; 12.5 41.2; 15.0 47.6; 17.5 52.4; 17.9 52.5; 18.3 52.6; 18.8 52.3; 19.4 51.6", "path_RPBE_strain_percent_and_stress_GPa": "0.0 0.01; 1.0 3.34; 2.5 8.39; 5.0 16.8; 7.5 24.9; 10.0 32.7; 12.5 39.5; 15.0 45.1; 16.9 47.2; 17.5 47.1; 18.1 46.8; 18.8 39.5", "at_the_highest_stress_r2SCAN": {"space_group": "Cc (9)", "stresses_xx_yy_zz_yz_xz_xy_GPa_tension_positive": [0.04, 0.03, 55.0, 0.0, 0.0, 0.01], "bonds_in_the_cell_with_their_lengths_unstrained_and_here_ang": ["2 Si–N: 1.73 to 2.07", "2 Si–N: 1.74 to 2.05", "2 Si–N: 1.74 to 1.93", "2 Si–N: 1.73 to 1.88", "2 Si–N: 1.74 to 1.85", "2 Si–N: 1.72 to 1.80", "2 Si–N: 1.74 to 1.81", "10 more sets", "2 Si–N: 1.75 to 1.76", "2 Si–N: 1.74 to 1.74", "2 Si–N: 1.72 to 1.72"], "structure": {"cell_ang": [[3.749, -0.03, 7.886], [-7.497, 0.06, 0.0], [0.043, -5.478, 0.0]], "atoms_ang": ["Si -3.490 -3.484 0.791", "Si -2.369 -3.609 3.801", "Si -5.211 -3.610 3.438", "Si 1.358 -0.900 4.085", "Si -1.484 -0.900 4.448", "Si 0.237 -0.775 7.095", "Si -0.258 -2.441 1.995", "Si 2.454 -2.513 6.569", "Si -2.173 -2.454 7.166", "Si -1.272 -5.223 1.316", "Si -5.900 -5.163 0.720", "Si -3.985 -5.150 5.891", "N -2.045 -2.428 5.123", "N 1.132 -2.393 3.141", "N 0.972 -2.331 7.512", "N -2.595 -5.102 4.744", "N -2.755 -5.040 0.374", "N -5.772 -5.138 2.763", "N -1.186 -3.827 2.395", "N -4.882 -3.746 5.331", "N -5.133 -3.669 0.241", "N -1.155 -1.037 2.555", "N -1.406 -0.960 7.644", "N 2.541 -1.118 5.491", "N -3.677 -3.289 2.646", "N 0.050 -0.580 5.240", "N -0.040 -2.491 -0.067", "N -0.018 -5.230 0.067"]}}, "gaps_there_on_HSE06's_mesh_eV": {"HSE06": 2.8, "r2SCAN": 1.92}, "run_times": ["r²SCAN relaxation of the crystal, in VASP (28 atoms): 743 s on 32 vCPUs (AMD EPYC).", "r²SCAN relaxations along the path, in VASP, 3 runs (28 atoms): 1,107 to 2,433 s each on 32 vCPUs (AMD EPYC, Intel Xeon).", "HSE06 single point at the peak, in VASP (28 atoms): 427 s on 32 vCPUs (Intel Xeon).", "r²SCAN single point at the peak, in VASP (28 atoms): 36 s on 32 vCPUs (Intel Xeon).", "r²SCAN phonons and stiffness of the unstrained crystal, in VASP (28 atoms): 5,299 s on 32 vCPUs (AMD EPYC).", "r²SCAN phonons and stiffness of the strained crystal, in VASP (28 atoms): 7,179 s on 32 vCPUs (AMD EPYC).", "PBEsol relaxation of the crystal, in VASP (28 atoms): 200 s on 32 vCPUs (Intel Xeon).", "PBEsol relaxations along the path, in VASP, 2 runs (28 atoms): 869 to 2,231 s each on 32 vCPUs (AMD EPYC).", "RPBE relaxation of the crystal, in VASP (28 atoms): 281 s on 32 vCPUs (Intel Xeon).", "RPBE relaxations along the path, in VASP, 2 runs (28 atoms): 825 to 2,310 s each on 32 vCPUs (AMD EPYC)."]}